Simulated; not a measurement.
{"material": "Fm-3m GeTe(100) on C2/m BiSe₂(100)", "family": "junctions of semiconductors and insulators", "design": {"substrate": "BiSe2", "film": "GeTe Fm-3m", "fit": 1}, "method": "One abrupt interface between two stoichiometric slabs in vacuum, at 0 K, with the film strained to the substrate. Indices are on the axes of each space group's standard setting. Each crystal was relaxed beforehand in r²SCAN+rVV10 in VASP. The learned potential PET-MAD ranked its faces and endings, and with D3 chose the arrangement, and but for magnetic metals and some other magnets set the film's thinning and inner displacements and each slab's far face, which DFT holds as they are. r²SCAN+rVV10 in our DFT code (PAW, 480 eV, dipole correction) relaxed up to 6 Å on each side of the interface, and the same atoms of each slab alone, for up to three pairs of endings. The values are those of the pair with the highest work of separation less the cost of its two cuts, which is the potential's less what the bare slabs gain in DFT. Band edges are those of the unstrained bulk crystals in HSE06, plus any spin–orbit shift, lined up by the atoms' potentials in each slab's middle, and followed to the interface along any field there. The spin–orbit shifts of BiSe₂ and GeTe are HSE06's own, on that build. They're how far the whole zone's edges move, against the mean potential, when the coupling is turned on.", "check_against_measurements": {"summary": "The valence offsets were compared with published measurements on 103 pairs, whatever face was measured, and the conduction offsets on 40, many of them derived from measured gaps. They were 0.91 and 0.93 eV off (root mean square). Half of the valence offsets were within 0.38 eV, but 19 missed by over 1 eV, and the worst by 3.9 eV. Sorted afterwards, those with a face that is said to be made neutral by a partly filled plane, or with a warning of a field, did no better than predicting no change, and those with a gap of over 6 eV were about 1.2 eV off. The work and the dipole are unchecked. About a fifth of the library was added after this comparison: most of its magnets, ordered alloys and semimetals, every crystal of over 24 atoms, and those with Pr, Nd or a noble gas.", "properties": {"valence offset": {"bar": "missed, with a mean error in a change of 0.92 eV, against a bar of 0.35 and 1.76 for predicting no change", "least_change_taken_as_resolved": "0.95 eV"}, "conduction offset": {"bar": "missed, with a mean error in a change of 0.70 eV, against a bar of 0.35 and 1.42 for predicting no change", "least_change_taken_as_resolved": "0.95 eV"}}}, "known_limit": "Our DFT code often warns that a k-mesh, which is shifted off Γ, lacks the crystal's symmetry. For 107 bulk crystals with that warning, the HSE06 gaps were within 0.1 eV of VASP's. Its effect on the slabs is untested.", "warnings": ["Nothing tests how far the two crystals would react in time, or whether this interface could be grown. Other faces, endings or oxygen contents can give very different values."], "caution": "Some of these results are doubtful; see the notes after them.", "substrate": {"formula": "BiSe2", "space_group": "C2/m", "lattice_lengths_A": [16.756, 4.162, 12.138], "face": "(100)", "cells_in_the_ending": 1, "outer_planes_before_relaxing": "BiSe, Se at 0.7 Å, Bi at 1.3 Å, Se at 1.7 Å", "on_the_relaxed_bare_face": "each element's outermost atom lies at a depth of 0.0 Å for Se and 0.9 Å for Bi", "hse06_gap_eV": 0.7, "r2scan_rvv10_gap_without_spin_orbit_coupling_eV": 1.05, "spin_orbit_coupling_included": true, "bare_ionisation_energy_eV": 5.96, "bare_electron_affinity_eV": 5.26}, "film": {"formula": "GeTe", "space_group": "Fm-3m", "lattice_lengths_A": [5.945, 5.945, 5.945], "face": "(100)", "cells_in_the_ending": 1, "outer_planes_before_relaxing": "GeTe, GeTe at 3.0 Å", "on_the_relaxed_bare_face": "each element's outermost atom lies at a depth of 0.0 Å for Te and 0.3 Å for Ge", "note": "The lattice lengths are the unstrained crystal's, and the bare levels the strained film's.", "hse06_gap_eV": 0.26, "r2scan_rvv10_gap_without_spin_orbit_coupling_eV": 0.12, "spin_orbit_coupling_included": true, "bare_ionisation_energy_eV": 4.2, "bare_electron_affinity_eV": 3.94}, "fit": "3 cells of GeTe(100) on 1 of BiSe₂(100), with [011] along [010], in 50.5 Å² and 96 atoms; the film is strained by −1.0% and −3.8% in the plane and +0.1% along its normal", "values": {"valence_offset_eV": null, "conduction_offset_eV": null, "work_of_separation_J_per_m2": 0.48, "shortest_distance_across_A": 2.71, "interface_dipole_eV": null, "alignment": null}, "standard_errors": {"valence_offset_eV": null, "conduction_offset_eV": null, "interface_dipole_eV": null}, "definitions": {"valence_offset_eV": "The film's valence edge less the substrate's.", "conduction_offset_eV": "The film's conduction edge less the substrate's.", "work_of_separation_J_per_m2": "The energy to part the interface into two relaxed slabs, with the film still strained.", "shortest_distance_across_A": "The shortest distance between an atom of the substrate and one of the film.", "interface_dipole_eV": "How far joining raises the film's levels against the substrate's, from where a common vacuum level puts them.", "standard_errors": "Rough allowances for tied endings, a field in a slab, charge in r²SCAN's bands or a semimetal's gap on the k-mesh. They aren't statistical, and leave out the method's own error."}, "search": ["the learned potential PET-MAD, with D3's dispersion, relaxed 32 placings, and has a work of separation of 0.55 J/m² for this one", "BiSe₂ ends, before relaxing and in one cell of its face, in BiSe, Se at 0.7 Å, Bi at 1.3 Å, Se at 1.7 Å", "GeTe ends, before relaxing and in one cell of its face, in GeTe, GeTe at 3.0 Å"], "other_endings": [], "bonding": "shortest distance across 2.71 Å (Ge–Se, the film's atom first); contacts within 1.17 times their covalent radii and 0.7 Å of both atoms' shortest: Ge–Se 4.0 per nm² at 2.71–2.78 Å, Te–Bi 2.0 per nm² at 3.27 Å", "structure": {"cell_A": [[4.162, 0.0, 0.0], [0.0, 12.138, 0.0], [0.0, 0.0, 64.0]], "symbols": "Se Bi Se Bi Se Se Se Se Bi Se Bi Se Se Bi Se Bi Se Se Se Se Bi Se Bi Se Se Bi Se Bi Se Se Se Se Bi Se Bi Se Se Bi Se Bi Se Se Se Se Bi Se Bi Se Ge Te Ge Te Ge Te Ge Te Ge Te Ge Te Ge Te Ge Te Ge Te Ge Te Ge Te Ge Te Ge Te Ge Te Ge Te Ge Te Ge Te Ge Te Ge Te Ge Te Ge Te Ge Te Ge Te Ge Te", "substrate_atoms": 48, "positions_from_the_learned_potential_A": [[0.02, 0.5, 7.21], [1.55, 4.27, 7.95], [2.45, 6.6, 8.42], [2.11, 12.07, 9.0], [0.02, 9.94, 9.17], [3.59, 4.07, 9.82], [0.01, 1.92, 10.81], [0.01, 8.91, 11.32], [2.1, 6.9, 11.7], [2.04, 11.71, 12.4], [2.08, 2.25, 12.94], [0.0, 5.17, 13.09], [2.08, 8.13, 14.17], [4.16, 11.06, 14.32], [0.0, 1.59, 14.89], [0.0, 6.49, 15.48], [2.08, 4.43, 15.82], [2.08, 11.27, 16.48], [2.08, 9.09, 17.44], [2.08, 3.79, 18.1], [0.0, 1.73, 18.44], [4.16, 6.63, 19.02], [0.0, 9.29, 19.59], [2.08, 0.08, 19.75], [0.0, 3.04, 20.83], [2.08, 5.97, 20.98], [2.08, 8.64, 21.55], [2.08, 1.4, 22.14], [4.16, 11.47, 22.48], [0.0, 6.18, 23.13], [4.16, 4.0, 24.1], [0.0, 10.84, 24.75], [2.08, 8.78, 25.09], [2.08, 1.54, 25.68], [2.08, 4.2, 26.25], [0.0, 7.13, 26.4], [2.08, 10.09, 27.48], [4.16, 0.88, 27.63], [4.15, 3.58, 28.13], [0.03, 8.4, 28.79], [2.11, 6.33, 29.33], [1.99, 1.13, 30.0], [3.67, 10.2, 31.33], [2.01, 5.25, 31.46], [4.06, 3.2, 30.97], [0.37, 9.06, 33.27], [1.6, 11.81, 32.55], [3.71, 1.6, 33.31], [1.9, 3.67, 56.58], [3.99, 5.5, 56.79], [3.96, 5.62, 53.94], [1.9, 3.5, 53.8], [1.9, 3.55, 50.8], [3.98, 5.57, 50.8], [3.98, 5.57, 47.83], [1.9, 3.55, 47.83], [1.9, 3.55, 44.85], [3.98, 5.57, 44.85], [3.98, 5.57, 41.88], [1.9, 3.55, 41.88], [1.79, 3.52, 38.77], [4.02, 5.58, 38.85], [3.79, 5.56, 36.06], [1.9, 3.54, 35.93], [1.9, 11.76, 56.58], [3.99, 1.46, 56.79], [3.96, 1.57, 53.94], [1.9, 11.59, 53.8], [1.9, 11.64, 50.8], [3.98, 1.52, 50.8], [3.98, 1.52, 47.83], [1.9, 11.64, 47.83], [1.9, 11.64, 44.85], [3.98, 1.52, 44.85], [3.98, 1.52, 41.88], [1.9, 11.64, 41.88], [1.79, 11.63, 38.82], [4.02, 1.52, 38.97], [3.81, 1.55, 35.92], [1.92, 11.64, 35.93], [1.9, 7.72, 56.58], [3.99, 9.55, 56.79], [3.96, 9.66, 53.94], [1.9, 7.54, 53.8], [1.9, 7.59, 50.8], [3.98, 9.62, 50.8], [3.98, 9.62, 47.83], [1.9, 7.59, 47.83], [1.9, 7.59, 44.85], [3.98, 9.62, 44.85], [3.98, 9.62, 41.88], [1.9, 7.59, 41.88], [1.79, 7.65, 38.74], [4.02, 9.62, 38.94], [3.83, 9.59, 35.74], [1.92, 7.6, 35.9]], "relaxed_positions_A": [[0.02, 0.5, 7.21], [1.55, 4.27, 7.95], [2.45, 6.6, 8.42], [2.11, 12.07, 9.0], [0.02, 9.94, 9.17], [3.59, 4.07, 9.82], [0.01, 1.92, 10.81], [0.01, 8.91, 11.32], [2.1, 6.9, 11.7], [2.04, 11.71, 12.4], [2.08, 2.25, 12.94], [0.0, 5.17, 13.09], [2.08, 8.13, 14.17], [4.16, 11.06, 14.32], [0.0, 1.59, 14.89], [0.0, 6.49, 15.48], [2.08, 4.43, 15.82], [2.08, 11.27, 16.48], [2.08, 9.09, 17.44], [2.08, 3.79, 18.1], [0.0, 1.73, 18.44], [4.16, 6.63, 19.02], [0.0, 9.29, 19.59], [2.08, 0.08, 19.75], [0.0, 3.04, 20.83], [2.08, 5.97, 20.98], [2.08, 8.64, 21.55], [2.08, 1.4, 22.14], [4.16, 11.47, 22.48], [0.0, 6.18, 23.13], [4.16, 4.0, 24.1], [0.0, 10.84, 24.75], [2.08, 8.78, 25.09], [2.08, 1.54, 25.68], [2.08, 4.2, 26.25], [0.0, 7.13, 26.4], [2.08, 10.09, 27.48], [4.16, 0.88, 27.63], [4.16, 3.59, 28.09], [0.02, 8.36, 28.83], [2.1, 6.29, 29.35], [2.04, 1.08, 29.9], [3.63, 10.25, 31.28], [2.02, 5.19, 31.49], [3.96, 3.09, 30.97], [0.4, 9.08, 33.19], [1.57, 11.74, 32.65], [3.69, 1.61, 33.3], [1.9, 3.72, 56.51], [3.99, 5.55, 56.72], [3.96, 5.67, 53.87], [1.9, 3.55, 53.73], [1.9, 3.6, 50.73], [3.98, 5.62, 50.73], [3.98, 5.62, 47.76], [1.9, 3.6, 47.76], [1.9, 3.6, 44.78], [3.98, 5.62, 44.78], [3.98, 5.62, 41.81], [1.9, 3.6, 41.81], [1.8, 3.58, 38.71], [3.98, 5.62, 38.84], [3.82, 5.6, 36.09], [1.88, 3.61, 35.87], [1.9, 11.81, 56.51], [3.99, 1.51, 56.72], [3.96, 1.62, 53.87], [1.9, 11.64, 53.73], [1.9, 11.69, 50.73], [3.98, 1.57, 50.73], [3.98, 1.57, 47.76], [1.9, 11.69, 47.76], [1.9, 11.69, 44.78], [3.98, 1.57, 44.78], [3.98, 1.57, 41.81], [1.9, 11.69, 41.81], [1.79, 11.67, 38.83], [3.98, 1.57, 38.9], [3.82, 1.6, 36.01], [1.9, 11.69, 35.9], [1.9, 7.77, 56.51], [3.99, 9.6, 56.72], [3.96, 9.71, 53.87], [1.9, 7.59, 53.73], [1.9, 7.64, 50.73], [3.98, 9.67, 50.73], [3.98, 9.67, 47.76], [1.9, 7.64, 47.76], [1.9, 7.64, 44.78], [3.98, 9.67, 44.78], [3.98, 9.67, 41.81], [1.9, 7.64, 41.81], [1.79, 7.67, 38.7], [3.98, 9.67, 38.85], [3.85, 9.62, 35.82], [1.9, 7.62, 35.83]], "largest_force_eV_per_A": 0.061}, "notes_on_the_results": {"warnings": ["The slab of BiSe₂ carries a field. The values are less sure for that.", "Alone, the slab of BiSe₂ has states deep in its gap, as a face that isn't fully reconstructed does. Its bare levels, the dipole and the work may therefore be far from a real surface's, and so may the line-up where the crystals hardly bond.", "Spin–orbit coupling may close or invert GeTe's gap, so its edges may be out by a few tenths of an eV.", "The joined cell has rearranged, moving an atom of Se in BiSe₂ by 1.8 Å, and another search could end elsewhere.", "Alone, the slab of BiSe₂ has rearranged, moving an atom of Se by 1.9 Å, much as in the joined cell. Its bare levels are that slab's, and the work is measured against it.", "The comparison with measurements had no search of the whole zone, and took every spin–orbit shift from r²SCAN, so it doesn't test how the edges of BiSe₂ and GeTe are found here."], "why_null": "Values of valence_offset_eV, conduction_offset_eV, interface_dipole_eV and alignment that aren't known to be sound are left out."}, "run_times": ["structure search with the learned potential PET-MAD and D3 (96 atoms): 140 s on 16 vCPUs (AMD EPYC).", "r²SCAN+rVV10 potentials and edges of a bulk crystal in our DFT code, 2 runs (2 to 12 atoms): 3 to 14 s each on 16 vCPUs (AMD EPYC).", "HSE06 band edges of a bulk crystal in our DFT code, 2 runs (2 to 12 atoms): 5 to 15 s each on 16 vCPUs (AMD EPYC).", "r²SCAN+rVV10 relaxation of a slab in our DFT code, 3 runs (48 to 96 atoms): 83 to 851 s each on 16 vCPUs (Intel Xeon).", "r²SCAN+rVV10 single point of a slab in our DFT code, 3 runs (48 to 96 atoms): 59 to 250 s each on 16 vCPUs (Intel Xeon).", "HSE06 band edges of BiSe₂, at listed points and over the zone, in our DFT code (12 atoms): 23 s on 16 vCPUs (AMD EPYC).", "HSE06 band edges of BiSe₂ over the zone, without and with spin–orbit coupling, each started from r²SCAN, in our DFT code (12 atoms): 514 s on 16 vCPUs (Intel Xeon).", "HSE06 band edges of GeTe, at listed points and over the zone, in our DFT code (2 atoms): 10 s on 16 vCPUs (AMD EPYC).", "HSE06 band edges of GeTe over the zone, without and with spin–orbit coupling, each started from r²SCAN, in our DFT code (2 atoms): 27 s on 16 vCPUs (Intel Xeon)."]}